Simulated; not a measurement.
{"property": "local vibrational modes of a defect", "host": "β-Ga₂O₃", "formula": "Ga2O3", "defect": "C on a site of O paired with Sn on a site of Ga", "symbol": "C_O–Sn_Ga", "charge": "-1", "space_group_of_the_host": "C2/m", "series": ["Local modes of C on a site of O paired with another defect, in β-Ga₂O₃", "Local modes of C_O–Sn_Ga in β-Ga₂O₃, by charge", "Local modes of C_O–Sn_Ga(-1) across hosts"], "method": "Every value is calculated by DFT, and not measured, in the plane-wave PAW program VASP 6.6.1, and is in the meta-GGA r²SCAN unless it's under another method's name. The cell has 80 sites, on the lattice of r²SCAN in our DFT code, with one mean-value k-point, a cutoff of 500 eV and the PAW files C_GW_new, Ga_d_GW, O_GW_new and Sn_d. Its charge has a uniform background, and its forces no correction for that. Each run began with a rough one in PBEsol, from neutral atoms, whose mismatch in charge can set off a BRMIX warning there. The form and spin that it starts from were the lowest at this charge in HSE06, in a search of many sites, shapes and spins in our DFT code, on an earlier build, in which this charge is stable for some Fermi levels. That leaves out states whose carrier spreads into the host's bands. Such a search misses a lower form in about 4% of cases. r²SCAN relaxed that start, and moved the light atom (C#1) by ±0.02 Å along three axes. The other force constants began as the perfect supercell's in r²SCAN, with guessed springs for new bonds. Those that a local mode needs were then calculated, by further moves along it, until at least 95% of it lay along calculated moves. That analysis is by our own code. To compare methods, the screened hybrid HSE06 and the GGAs PBEsol and RPBE were each set to relax the defect in that cell, and to move it there along the highest of those modes, up to three (only the highest of a degenerate set), allowing for a small change in their shape. All keep that one lattice. Each method's own would change its values. There is no dispersion term, spin–orbit coupling, temperature or zero-point expansion of the lattice.", "lab_check": "For modes of heavier atoms, r²SCAN passed a check against 45 measured lines in semiconductors, with none in an oxide. It found no mode for one. Its harmonic values of the rest were 2.0% off on average and 9% at worst, and its changes between defects in one host were 8% off, with the right sign in 269 of the 270 that were over 3%. HSE06 was about 2% off, and PBEsol and RPBE 3 to 4% too low. Over both H and heavier atoms, 45 isotope shifts were 4.6% off. Most of the measured lines were read in abstracts, reviews and tables, and no mode in a gap of the host's bands was among them.", "known_error": "In 95 defects in oxides, nitrides and other crystals with wide gaps, a cell of about twice this size changed local modes by 0.5% on average and 2.6% at most, but for one that relaxed otherwise. A 2×2×2 k-mesh changed those of about 120 defects by 0.2% on average and 3% at most. Harder PAW files at 950 eV changed 115 defects' modes by 0.5% on average and 7% at most. Moving every atom changed three defects' by at most 0.2%. A mode near a band's edge can count as local in one cell and not in another, and one can be missed if it's weakly localised, above all in a gap, or if it lies mostly on a displaced neighbour. Under 1,000 cm⁻¹ HSE06's values, which come from its forces, are now and then rough. ", "definitions": "A local mode here lies outside the perfect crystal's phonon bands (over 1% above their top, or in a gap and 2.5% clear of them), and has at least 30% of its kinetic energy on the light atoms and their neighbours. The defect's other atoms may have modes of their own, which are given apart, and only where they were calculated and lie over 2% above the bands. The point group is that of the atoms within about 3 Å of the defect, to 0.05 Å. Modes that it makes degenerate are given as one, at their mean, since the cell's shape and its k-points can split them, and can lower the point group too. Wavenumbers are harmonic unless they're called anharmonic, and are for each element's commonest isotope. Whether a mode shows in infrared absorption or Raman scattering isn't calculated. A light atom's force constants and own wavenumbers are with every other atom held, along its three principal axes, and aren't lines of a spectrum. Its quartiles are those of the wavenumbers among which its kinetic energy along that axis is shared once all atoms move. Inside the host's bands these are rough, since they rest mostly on the perfect crystal's force constants, and are no sharp lines. A small v is a vacancy.", "structure_in_r²SCAN": {"shape": "One C lies on a 4-fold site of O, with 3 Ga at 1.87 to 1.96 Å and 1 Sn at 2.05 Å. One Sn lies on a 6-fold site of Ga, with 1 C at 2.05 Å and 5 O at 2.06 to 2.19 Å. Those two atoms are 2.05 Å apart.", "point_group": "C1", "atoms_Å": {"C#1": "0.000 0.000 0.000", "Ga#2": "1.363 -0.061 -1.281", "Ga#3": "-1.759 -0.032 -0.799", "Ga#4": "-0.122 1.442 1.322", "Sn#5": "-0.130 -1.536 1.359"}, "largest_force_left_eV/Å": 0.006}, "electrons_in_r²SCAN": {"net_spin_μB": 0, "least_gap_within_one_spin_at_the_k_point_eV": 2.84, "energies_of_other_net_spins_above_it_unrelaxed_eV": {"2 μB": 3.02}}, "top_of_the_host's_phonon_bands_in_r²SCAN": "809 cm⁻¹, from the force constants of a perfect cell of 170 sites. Those lack the long-range field of the longest longitudinal optical waves, which may lie higher, or in a gap. Without that field a gap among the optical bands can also close, and a mode in it then isn't listed.", "local_modes": [{"r²SCAN_wavenumber_cm⁻¹": 919, "degeneracy": 1, "lies": "14% above the host's phonon bands", "motion": "It mainly stretches Ga#2–C#1.", "shares_of_its_kinetic_energy": {"C#1": 0.89, "Ga#2": 0.04}, "moves_for_a_longest_of_1": {"C#1": "-0.64 -0.05 0.76", "Ga#2": "0.06 0.00 -0.06"}, "changes_of_bonds_with_those_moves": {"C#1–Ga#2": 1.08, "C#1–Ga#3": -0.29, "C#1–Ga#4": -0.55, "C#1–Sn#5": -0.61}, "isotopes_in_r²SCAN": [{"change": "¹³C in place of ¹²C at C#1", "wavenumber_cm⁻¹": 887, "shift_cm⁻¹": -31.8}], "by_method_cm⁻¹": {"r²SCAN": 919, "HSE06": 915, "PBEsol": 892, "RPBE": 917}, "methods'_range_as_%_of_their_mean": 2.9}], "light_atoms_in_r²SCAN": [{"atom": "C#1", "neighbours_Å": {"Ga#2": 1.871, "Ga#3": 1.932, "Ga#4": 1.96, "Sn#5": 2.055}, "principal_axes": [{"axis": "-0.64 -0.06 0.77", "force_constant_eV/Å²": 34.2, "own_wavenumber_cm⁻¹": 881, "quartiles_cm⁻¹": [920, 920, 920]}, {"axis": "0.74 -0.34 0.58", "force_constant_eV/Å²": 23.0, "own_wavenumber_cm⁻¹": 722, "quartiles_cm⁻¹": [700, 760, 780]}, {"axis": "-0.23 -0.94 -0.27", "force_constant_eV/Å²": 20.3, "own_wavenumber_cm⁻¹": 679, "quartiles_cm⁻¹": [660, 700, 750]}]}], "bonds_by_method_Å": {"mean from C#1 to Ga#2 and Ga#3": {"r²SCAN": 1.902, "HSE06": 1.903, "PBEsol": 1.904, "RPBE": 1.901}}, "host_crystal": {"primitive_cell_Å": ["0.0000 3.0398 0.0000", "-1.3888 0.0000 5.6410", "6.1283 -1.5199 0.0022"], "supercell_matrices": {"80 sites": [[-1, 1, -1], [2, 0, -1], [-3, -1, -1]]}}, "run_times": ["r²SCAN relaxation, force constants and local modes, in VASP, in the small cell (80 atoms): 2,601 s on 16 vCPUs (AMD EPYC).", "HSE06 relaxation and displacements, in VASP, in the small cell (80 atoms): 2,853 s on 32 vCPUs (AMD EPYC).", "PBEsol relaxation and displacements, in VASP, in the small cell (80 atoms): 595 s on 16 vCPUs (Intel Xeon).", "RPBE relaxation and displacements, in VASP, in the small cell (80 atoms): 476 s on 16 vCPUs (AMD EPYC).", "r²SCAN single point at another spin, in VASP, in the small cell (80 atoms): 333 s on 16 vCPUs (AMD EPYC)."]}